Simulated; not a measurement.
{"formula": "ZnH2P2O7", "space_group": "C2/c", "property": "effective masses", "method": {"name": "r²SCAN without spin–orbit coupling or phonons, as the bare bands' conductivity masses, averaged over each edge's carriers at 300 K", "program": "The DFT code and BoltzTraP2 26.3.1", "known_error": "We have no test on bands as narrow as its holes', whose masses depend strongly on the functional, and whose real carriers often hop as small polarons, while in our tests the electrons' masses of 12 semiconductors were 8% off HSE06's."}, "notes": ["A carrier's mass is the harmonic mean over directions.", "The distance to the next band is the least at one k-point, among the states within 0.1 eV of the edge.", "Coordinates of k are in the reciprocal axes of the conventional cell.", "The remaining notes are on the crystal's structure and ground state.", "The gap in r²SCAN is typically 20 to 30% too narrow, by our tests."], "values": {"electron_mass_mₑ": 0.47, "electron_masses_by_direction_mₑ": {"along b": 0.46, "at 16° from a": 0.47, "at 16° from the normal to the ab plane": 0.49}, "electron_density_of_states_mass_mₑ": 0.47, "effective_density_of_conduction_states_at_300_K_per_cm3": 8e+18, "conduction_bottom_at": "Γ", "distance_to_the_next_conduction_band_eV": 1.92, "hole_mass_mₑ": 6.8, "hole_masses_by_direction_mₑ": {"along b": 4.5, "at 13° from a": 6.6, "at 13° from the normal to the ab plane": 15}, "hole_density_of_states_mass_mₑ": 12, "effective_density_of_valence_states_at_300_K_per_cm3": 1e+21, "valence_top_at": "zone-boundary point k = (0.5, 0.5, 0)", "distance_to_the_next_valence_band_eV": 0.0}, "structure": {"cell": {"a": 6.929, "b": 7.752, "c": 9.23, "beta": 100.94}, "sites": [["Zn", "4a", 0, 0, 0], ["H", "8f", 0.1946, 0.2951, 0.1355], ["P", "8f", 0.1728, 0.3734, 0.6862], ["O", "4e", 0, 0.5321, 0.25], ["O", "8f", 0.0973, 0.2152, 0.6047], ["O", "8f", 0.1716, 0.1745, 0.1702], ["O", "8f", 0.2415, 0.0134, 0.8952]], "relaxed_in": "r²SCAN", "starting_structure": "a guess, made by putting other elements into another crystal's structure, and relaxing or resizing it with learned potentials"}, "ground_state": {"method": "r²SCAN", "program": "dft", "energy_above_hull_meV_per_atom": 0, "magnetic_order": "none"}, "run_times": {"this_property": ["r²SCAN single point with band energies, 5 runs (24 atoms, 45 k-points): from 8 s (bands at 73 k-points) to 27 s (bands at 320 k-points) on 16 vCPUs, summing to 83 s.", "BoltzTraP2, band interpolation and Boltzmann transport (24 atoms, 9 bands, 493 irreducible k-points): 9 s on 4 vCPUs (AMD EPYC).", "Together these used 23 vCPU-minutes."]}}